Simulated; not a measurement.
{"series": "Thermal ALD from MoO2Br2 and H2", "what_changes": "the film or its face", "about": "These values are gathered from the members' own records, and the series may have further members that aren't given here. A pair of members is compared in the methods that have both. The methods disagree on it if two put it in opposite orders, each by more than any stated margin, and it's otherwise too close to tell if one is within that margin. Signs are counted likewise. A percentage is null where the mean size is within the margin. Agreement between methods doesn't show that they're right.", "quantities": [{"quantity": "the lowest temperature at which the film grows, limited or not, in K", "methods_and_checks": ["Our own mean-field simulations of thermal ALD on one face of the film, every 25 °C from 50 to 650 °C, with rate constants from plane-wave DFT: rev-vdW-DF2's structures and vibrations, and each functional's single points. Doses are 10 Pa of the precursor for 2 s and 100 Pa of each co-reactant for 10 s. optB88-vdW is close kin to rev-vdW-DF2, and RPBE has no dispersion, which can give a molecule a false barrier to landing. The model has only the film's own surface and buries free carbon only where a quantity says so, so it can miss the decomposition that ends a real window. It assumes that by-products never return, so that an uphill cycle can run, that a dose of Si or B limits itself, and that just one layer of a compound film can react in a cycle, and mixes freely. It also assumes that H and a co-reactant's own species don't crowd the precursor's, though in DFT's layers they do. Many windows rest on that, so a note gives rev-vdW-DF2's value with shared crowding where it differs. Each cycle has its own list of steps, whose choice can change a carbon-bearing precursor's growth hundreds of times, and decide whether there is any. A full layer can jam, since a step's products need their whole size in it, which can give a false lack of growth. Growth can be very sensitive to those sizes: making one residue 7% smaller cut one cycle's a hundredfold, and giving fragments that differ only in H their own sizes, in place of one, moved some onsets by over 200 K, in several functionals alike. Growth counts as the film's where it's near its composition, the precursor doesn't go on depositing with its residues, and no one foreign solid stays favoured, with over one atom a nm² of its foreign elements on the face, through all the doses (in unlimited growth, the precursor's) of the last cycle, or of most of the last ones where they swing. One usually is after some dose, so a real film may be impure. Growth doesn't count as self-limited where a longer dose of the precursor, or of a co-reactant with Al or Zn, was found to raise the deposit steeply, to several layers. All four functionals put every checked deposition from a halide, a carbonyl or RuO4 too far uphill, by about half of its enthalpy's mean size, so a lack of growth, or etching, may be false even where they agree. This model missed our pass mark against published processes (70% of each outcome right, and temperatures within 50 K, better than guessing their median and 75% in order). So did an earlier version, whose cases guided its changes. It ran at its own doses, on flat faces, and is fitted to no case, but wasn't built blind to any. Growth counted, self-limited or not, at any temperature that the paper tried, unless one foreign solid stayed favoured. The figures are rev-vdW-DF2's. Its new cases are too few for a pass. Of 6 processes that grew the metal, it grew it in 3, but all of those are just old cases with one more dose. In 6 that grew an oxide or a nitride, it grew no metal, but nothing else either. For 7 precursors, its temperatures of decomposition were a mean 219 K from the published ones (42% of the absolute temperature; +162 K with its sign), or 120 K (23%; +40 K) if their carbon can become graphite, against 85 K for guessing their median. Many of the published ones are only upper bounds, and one is disputed. On the old cases, which are no test of the changes, it grew the metal in 19 of the 24 that did (RPBE in 4, and rev-vdW-DF2 in 2 if every adsorbate crowds every other), and wrongly in 3 of the 11 that didn't. It was off by 78 K (16%; +58 K) in 18 lowest reported temperatures of growth, against 47 K for guessing, and by 267 K (50%; +255 K) in 8 of decomposition, or 126 K (24%; +37 K) with graphite, against 86 K. Temperatures outside 50 to 650 °C count as those ends, and without graphite 9 of the 15 precursors didn't decompose below 650 °C. Most of the processes that grew the metal burn the ligands of Ru, Rh or Ir, and none confirms the model's growth from a chloride, or of a silicide or an aluminide. The model also missed our pass mark on published processes for Co, Cu, Ni, Pt, W and four nitrides, with no silicide or aluminide among them. They were listed beforehand, but the model was then changed after runs on closely related cycles, and a few weren't calculated. In rev-vdW-DF2 it grew the metal in 13 of 15 that did (7 if every adsorbate crowds every other, and 4 in RPBE), though two of those were only a Cu precursor's own decomposition. The count stayed at 13 until more of nitrogen's steps were added, which made it 14, but that came after these results had been seen, so the gain is no test. It grew the metal in just 2 of 12 more that had been set aside as poorer tests. It grew a conducting nitride in 2 of 10 that did, and only from 450 °C. Of 28 that gave an oxide, another nitride or nothing, it wrongly grew the conductor in 11 (4 with that crowding), and nothing in 14. With O₂ or O₃ as the only co-reactant, all 12 processes of Co, Cu, Ni and W really gave oxides, but it gave the metal in 7. It was off by a mean 122 K (23% of the absolute temperature; +89 K with its sign) in 11 lowest reported temperatures of growth, most of all on the nitrides, against 79 K for guessing their median. In 11 temperatures of decomposition, many only bounds and none on Cu or Ni, it was off by 264 K (51%; +264 K), or 135 K (26%; +84 K) with graphite, against 66 K. Those figures count as 650 °C the 2 that didn't grow below that, and the 7 that didn't decompose (1 with graphite)."], "members": [{"member": "Mo(110)", "note": "None up to 923 K in rev-vdW-DF2, r²SCAN+rVV10, optB88-vdW and RPBE. Near or below the simulated amounts of O*, DFT's layers rebuild the face or react, so their saturation is unsure, and a real face may go on reacting."}, {"member": "Mo(111)", "note": "None up to 923 K in RPBE. With shared crowding, 723 K. The cycles already deposit from 548 K in rev-vdW-DF2 (solid MoO2), 573 K in r²SCAN+rVV10 (solid MoO2) and 573 K in optB88-vdW (solid MoO2), and only the favouring of that solid keeps this from counting. How much of it would form wasn't calculated. At 375 °C rev-vdW-DF2 favours solid MoO2 after MoO2Br2, by 0.28 eV an atom. The model keeps such atoms on top, for another dose to remove, so a real film may be less pure, or that solid. MoO2Br leaves as fast as its vapour pressure in the model allows at 525 to 550 °C in r²SCAN+rVV10; 500 to 525 °C in optB88-vdW. That rate is an upper bound, and the pressure can be several powers of ten off, so any etching, onset or end of growth there is unsure. In rev-vdW-DF2 at 300 to 650 °C the cycles leave over 1.5 units of adsorbed oxide on each nm². Its crowding is from DFT's layers, which from 5 or 6 units a nm² are two storeys of linked oxide, so a real face may go on oxidising. Those curves are unsure among O*, and any oxyhalides keep their footprints. ", "rev-vdW-DF2": 623.0, "r²SCAN+rVV10": 673.0, "optB88-vdW": 748.0}, {"member": "Mo(321)", "note": "None up to 923 K in optB88-vdW and RPBE. The cycles already deposit from 798 K in rev-vdW-DF2 (solid MoO2) and 798 K in r²SCAN+rVV10 (solid MoO2), and only the favouring of that solid keeps this from counting. How much of it would form wasn't calculated. In the model all sites are alike, and each fragment and top has the best place that was found, so on this face every site can act as the step's edge, and the terraces have no paths of their own. MoOBr2 leaves as fast as its vapour pressure in the model allows at 375 °C in r²SCAN+rVV10. That rate is an upper bound, and the pressure can be several powers of ten off, so any etching, onset or end of growth there is unsure. Near or below the simulated amounts of O*, DFT's layers rebuild the face or react, so their saturation is unsure, and a real face may go on reacting.", "rev-vdW-DF2": 873.0, "r²SCAN+rVV10": 923.0}], "agreement": {"margin": 25.0, "all methods": {"on_each_member's_sign": {"agree": 2, "disagree": 0}, "on_each_pair's_order": {"agree": 1, "disagree": 0}}, "r²SCAN+rVV10 against rev-vdW-DF2": {"on_each_member's_sign": {"agree": 2, "disagree": 0}, "on_each_pair's_order": {"agree": 1, "disagree": 0}, "mean_difference": 50.0, "mean_absolute_difference_as_percent_of_the_mean_size": 6.7, "mean_absolute_difference_in_changes_between_members_as_percent_of_their_mean_size": 0.0}}}, {"quantity": "the width of the film's window of self-limited growth up to 400 °C, in K (25 for each temperature in it)", "methods_and_checks": ["Our own mean-field simulations of thermal ALD on one face of the film, every 25 °C from 50 to 650 °C, with rate constants from plane-wave DFT: rev-vdW-DF2's structures and vibrations, and each functional's single points. Doses are 10 Pa of the precursor for 2 s and 100 Pa of each co-reactant for 10 s. optB88-vdW is close kin to rev-vdW-DF2, and RPBE has no dispersion, which can give a molecule a false barrier to landing. The model has only the film's own surface and buries free carbon only where a quantity says so, so it can miss the decomposition that ends a real window. It assumes that by-products never return, so that an uphill cycle can run, that a dose of Si or B limits itself, and that just one layer of a compound film can react in a cycle, and mixes freely. It also assumes that H and a co-reactant's own species don't crowd the precursor's, though in DFT's layers they do. Many windows rest on that, so a note gives rev-vdW-DF2's value with shared crowding where it differs. Each cycle has its own list of steps, whose choice can change a carbon-bearing precursor's growth hundreds of times, and decide whether there is any. A full layer can jam, since a step's products need their whole size in it, which can give a false lack of growth. Growth can be very sensitive to those sizes: making one residue 7% smaller cut one cycle's a hundredfold, and giving fragments that differ only in H their own sizes, in place of one, moved some onsets by over 200 K, in several functionals alike. Growth counts as the film's where it's near its composition, the precursor doesn't go on depositing with its residues, and no one foreign solid stays favoured, with over one atom a nm² of its foreign elements on the face, through all the doses (in unlimited growth, the precursor's) of the last cycle, or of most of the last ones where they swing. One usually is after some dose, so a real film may be impure. Growth doesn't count as self-limited where a longer dose of the precursor, or of a co-reactant with Al or Zn, was found to raise the deposit steeply, to several layers. All four functionals put every checked deposition from a halide, a carbonyl or RuO4 too far uphill, by about half of its enthalpy's mean size, so a lack of growth, or etching, may be false even where they agree. This model missed our pass mark against published processes (70% of each outcome right, and temperatures within 50 K, better than guessing their median and 75% in order). So did an earlier version, whose cases guided its changes. It ran at its own doses, on flat faces, and is fitted to no case, but wasn't built blind to any. Growth counted, self-limited or not, at any temperature that the paper tried, unless one foreign solid stayed favoured. The figures are rev-vdW-DF2's. Its new cases are too few for a pass. Of 6 processes that grew the metal, it grew it in 3, but all of those are just old cases with one more dose. In 6 that grew an oxide or a nitride, it grew no metal, but nothing else either. For 7 precursors, its temperatures of decomposition were a mean 219 K from the published ones (42% of the absolute temperature; +162 K with its sign), or 120 K (23%; +40 K) if their carbon can become graphite, against 85 K for guessing their median. Many of the published ones are only upper bounds, and one is disputed. On the old cases, which are no test of the changes, it grew the metal in 19 of the 24 that did (RPBE in 4, and rev-vdW-DF2 in 2 if every adsorbate crowds every other), and wrongly in 3 of the 11 that didn't. It was off by 78 K (16%; +58 K) in 18 lowest reported temperatures of growth, against 47 K for guessing, and by 267 K (50%; +255 K) in 8 of decomposition, or 126 K (24%; +37 K) with graphite, against 86 K. Temperatures outside 50 to 650 °C count as those ends, and without graphite 9 of the 15 precursors didn't decompose below 650 °C. Most of the processes that grew the metal burn the ligands of Ru, Rh or Ir, and none confirms the model's growth from a chloride, or of a silicide or an aluminide. The model also missed our pass mark on published processes for Co, Cu, Ni, Pt, W and four nitrides, with no silicide or aluminide among them. They were listed beforehand, but the model was then changed after runs on closely related cycles, and a few weren't calculated. In rev-vdW-DF2 it grew the metal in 13 of 15 that did (7 if every adsorbate crowds every other, and 4 in RPBE), though two of those were only a Cu precursor's own decomposition. The count stayed at 13 until more of nitrogen's steps were added, which made it 14, but that came after these results had been seen, so the gain is no test. It grew the metal in just 2 of 12 more that had been set aside as poorer tests. It grew a conducting nitride in 2 of 10 that did, and only from 450 °C. Of 28 that gave an oxide, another nitride or nothing, it wrongly grew the conductor in 11 (4 with that crowding), and nothing in 14. With O₂ or O₃ as the only co-reactant, all 12 processes of Co, Cu, Ni and W really gave oxides, but it gave the metal in 7. It was off by a mean 122 K (23% of the absolute temperature; +89 K with its sign) in 11 lowest reported temperatures of growth, most of all on the nitrides, against 79 K for guessing their median. In 11 temperatures of decomposition, many only bounds and none on Cu or Ni, it was off by 264 K (51%; +264 K), or 135 K (26%; +84 K) with graphite, against 66 K. Those figures count as 650 °C the 2 that didn't grow below that, and the 7 that didn't decompose (1 with graphite)."], "members": [{"member": "Mo(110)", "note": "Near or below the simulated amounts of O*, DFT's layers rebuild the face or react, so their saturation is unsure, and a real face may go on reacting.", "rev-vdW-DF2": 0.0, "r²SCAN+rVV10": 0.0, "optB88-vdW": 0.0, "RPBE": 0.0}, {"member": "Mo(111)", "note": "With shared crowding, 0 K. At 375 °C rev-vdW-DF2 favours solid MoO2 after MoO2Br2, by 0.28 eV an atom. The model keeps such atoms on top, for another dose to remove, so a real film may be less pure, or that solid. MoO2Br leaves as fast as its vapour pressure in the model allows at 525 to 550 °C in r²SCAN+rVV10; 500 to 525 °C in optB88-vdW. That rate is an upper bound, and the pressure can be several powers of ten off, so any etching, onset or end of growth there is unsure. In rev-vdW-DF2 at 300 to 650 °C the cycles leave over 1.5 units of adsorbed oxide on each nm². Its crowding is from DFT's layers, which from 5 or 6 units a nm² are two storeys of linked oxide, so a real face may go on oxidising. Those curves are unsure among O*, and any oxyhalides keep their footprints. ", "rev-vdW-DF2": 75.0, "r²SCAN+rVV10": 25.0, "optB88-vdW": 0.0, "RPBE": 0.0}, {"member": "Mo(321)", "note": "In the model all sites are alike, and each fragment and top has the best place that was found, so on this face every site can act as the step's edge, and the terraces have no paths of their own. MoOBr2 leaves as fast as its vapour pressure in the model allows at 375 °C in r²SCAN+rVV10. That rate is an upper bound, and the pressure can be several powers of ten off, so any etching, onset or end of growth there is unsure. Near or below the simulated amounts of O*, DFT's layers rebuild the face or react, so their saturation is unsure, and a real face may go on reacting.", "rev-vdW-DF2": 0.0, "r²SCAN+rVV10": 0.0, "optB88-vdW": 0.0, "RPBE": 0.0}], "agreement": {"margin": 25.0, "all methods but RPBE": {"on_each_member's_sign": {"agree": 0, "disagree": 0, "too_close_to_tell": 3}, "on_each_pair's_order": {"agree": 0, "disagree": 0, "too_close_to_tell": 3}}, "all methods": {"on_each_member's_sign": {"agree": 0, "disagree": 0, "too_close_to_tell": 3}, "on_each_pair's_order": {"agree": 0, "disagree": 0, "too_close_to_tell": 3}}, "r²SCAN+rVV10 against rev-vdW-DF2": {"on_each_member's_sign": {"agree": 0, "disagree": 0, "too_close_to_tell": 3}, "on_each_pair's_order": {"agree": 0, "disagree": 0, "too_close_to_tell": 3}, "mean_difference": -16.7, "mean_absolute_difference_as_percent_of_the_mean_size": null, "mean_absolute_difference_in_changes_between_members_as_percent_of_their_mean_size": 66.7}, "optB88-vdW against rev-vdW-DF2": {"on_each_member's_sign": {"agree": 0, "disagree": 0, "too_close_to_tell": 3}, "on_each_pair's_order": {"agree": 0, "disagree": 0, "too_close_to_tell": 3}, "mean_difference": -25.0, "mean_absolute_difference_as_percent_of_the_mean_size": null, "mean_absolute_difference_in_changes_between_members_as_percent_of_their_mean_size": 100.0}, "RPBE against rev-vdW-DF2": {"on_each_member's_sign": {"agree": 0, "disagree": 0, "too_close_to_tell": 3}, "on_each_pair's_order": {"agree": 0, "disagree": 0, "too_close_to_tell": 3}, "mean_difference": -25.0, "mean_absolute_difference_as_percent_of_the_mean_size": null, "mean_absolute_difference_in_changes_between_members_as_percent_of_their_mean_size": 100.0}}}]}